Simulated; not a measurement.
{"material": "P6₃/mmc ZrNi₃(10-10) on Pm-3m BaZrO₃(100)", "family": "metals on semiconductors and insulators", "design": {"substrate": "BaZrO3", "film": "ZrNi3", "fit": 1}, "method": "One abrupt interface between two stoichiometric slabs in vacuum, at 0 K, with the film strained to the substrate. Indices are on the axes of each space group's standard setting. Each crystal was relaxed beforehand in r²SCAN+rVV10 in VASP. The learned potential PET-MAD ranked its faces and endings, and with D3 chose the arrangement, and but for magnetic metals and some other magnets set the film's thinning and inner displacements and each slab's far face, which DFT holds as they are. r²SCAN+rVV10 in our DFT code (PAW, 480 eV, dipole correction) relaxed up to 6 Å on each side of the interface, and the same atoms of each slab alone, for up to three pairs of endings. The values are those of the pair with the highest work of separation less the cost of its two cuts, which is the potential's less what the bare slabs gain in DFT. Band edges are those of the unstrained bulk crystals in HSE06, plus any spin–orbit shift from r²SCAN in VASP, lined up by the atoms' potentials in each slab's middle, and followed to the interface along any field there.", "check_against_measurements": {"summary": "The barriers were compared with published measurements on 249 pairs, whatever face was measured and with a pair's two barriers related by its measured gap, and were 0.45 eV off for electrons and 0.53 for holes (root mean square), with the largest misses on wide gaps. Their differences between two substrates under one metal beat predicting none, though for electrons only narrowly without the gaps of over 5 eV, but those between two metals on one substrate didn't: they were 0.44 eV off against 0.38, though 70% of those measured at 0.2 eV or more had the right sign. The works were compared with those of 62 pairs, mostly from liquid drops on ceramics or glass and then raised by 28% (the median by which the solid metals' calculated surface energies exceed their liquids' measured surface tensions), and were 0.76 J/m² too high on average, most of all on nitrides, SiC and diamond, and their differences were worse than predicting none (1.04 against 0.54 J/m²). The dipole is unchecked. Where two metals' barriers were calculated to differ by 0.65 eV or more, the measured difference was typically a third of that, so a ranking of metals is the calculation's, and may not hold in real contacts. The 25 electron barriers that were calculated at 0.6 eV or less, with 1.5 eV or more for holes, were 0.5 eV too low on average. About a fifth of the library was added after this comparison: most of its magnets, ordered alloys and semimetals, every crystal of over 24 atoms, and those with Pr, Nd or a noble gas. Eleven electron barriers with those metals, seven of them Cr's, were then 0.77 eV off, or 0.43 without Cr on BN, which was 2.2 eV too low. Three more were stopped unfinished.", "properties": {"electron barrier": {"bar": "missed, with an error in a change of substrate of 0.63 eV, against a bar of 0.40 and 1.31 for predicting no change", "least_change_taken_as_resolved": "0.65 eV"}, "hole barrier": {"bar": "missed, with an error in a change of substrate of 0.80 eV, against a bar of 0.40 and 1.71 for predicting no change", "least_change_taken_as_resolved": "0.8 eV"}}, "failed": {"a barrier's change between two metals on one substrate": "an error of 0.44 eV, against a bar of 0.40 and 0.38 for predicting no change", "work of separation": "an error in a change of 1.04 J/m², against a bar of 0.45 and 0.54 for predicting no change"}}, "known_limit": "Against measurements of liquid metals on crystals with a gap, this method's works of separation did worse than predicting no change. They are those of ideal, clean faces, and can be many times the measured ones, above all on diamond, SiC and nitrides.", "warnings": ["Nothing tests how far the two crystals would react in time, or whether this interface could be grown. Other faces, endings or oxygen contents can give very different values."], "substrate": {"formula": "BaZrO3", "space_group": "Pm-3m", "lattice_lengths_A": [4.195, 4.195, 4.195], "face": "(100)", "cells_in_the_ending": 1, "outer_planes_before_relaxing": "ZrO₂, BaO at 2.1 Å", "on_the_relaxed_bare_face": "each element's outermost atom lies at a depth of 0.0 Å for O, 0.0 Å for Zr and 1.9 Å for Ba", "hse06_gap_eV": 4.68, "r2scan_rvv10_gap_without_spin_orbit_coupling_eV": 3.74, "spin_orbit_coupling_included": true, "bare_ionisation_energy_eV": 6.44, "bare_electron_affinity_eV": 1.76}, "film": {"formula": "ZrNi3", "space_group": "P6_3/mmc", "lattice_lengths_A": [5.248, 5.248, 4.263], "face": "(10-10)", "cells_in_the_ending": 1, "outer_planes_before_relaxing": "ZrNi, Ni₂ at 0.8 Å, Ni₂ at 2.2 Å, ZrNi at 3.0 Å", "on_the_relaxed_bare_face": "each element's outermost atom lies at a depth of 0.0 Å for Zr and 0.2 Å for Ni", "note": "The lattice lengths are the unstrained crystal's, and the bare levels the strained film's.", "bare_work_function_eV": 3.93}, "fit": "4 cells of ZrNi₃(10-10) on 5 of BaZrO₃(100), with [0001] along [010], in 88.0 Å² and 221 atoms; the film is strained by −0.1% and −1.6% in the plane and +1.0% along its normal", "values": {"electron_barrier_eV": 1.04, "hole_barrier_eV": 3.64, "work_of_separation_J_per_m2": 2.23, "shortest_distance_across_A": 2.03, "interface_dipole_eV": 1.13}, "standard_errors": {}, "definitions": {"electron_barrier_eV": "The substrate's conduction edge less the Fermi level.", "hole_barrier_eV": "The Fermi level less the substrate's valence edge.", "work_of_separation_J_per_m2": "The energy to part the interface into two relaxed slabs, with the film still strained.", "shortest_distance_across_A": "The shortest distance between an atom of the substrate and one of the film.", "interface_dipole_eV": "How far joining raises the film's levels against the substrate's, from where a common vacuum level puts them."}, "search": ["the learned potential PET-MAD, with D3's dispersion, relaxed 32 placings of 4 pairs of endings, and has a work of separation of 2.43 J/m² for this one", "BaZrO₃ ends, before relaxing and in one cell of its face, in ZrO₂, BaO at 2.1 Å", "ZrNi₃ ends, before relaxing and in one cell of its face, in ZrNi, Ni₂ at 0.8 Å, Ni₂ at 2.2 Å, ZrNi at 3.0 Å"], "other_endings": ["in the same DFT with BaZrO₃ ending in BaO, ZrO₂ at 2.1 Å, which ranks 0.37 J/m² behind: electron barrier 0.71 eV, hole barrier 3.96 eV, dipole +3.03 eV and work of separation 1.87 J/m², with a bare ionisation energy of 4.86 eV for BaZrO₃ and Ni–O nearest across (its joined cell's furthest atom, of O, moved 0.55 Å)", "in the same DFT with ZrNi₃ ending in Ni₂, ZrNi at 0.8 Å, ZrNi at 2.4 Å, which ranks 0.74 J/m² behind: electron barrier 1.50 eV, hole barrier 3.18 eV, dipole +1.66 eV and work of separation 1.59 J/m², with a bare work function of 4.92 eV for ZrNi₃ and Ni–O nearest across (its joined cell's furthest atom, of O, moved 0.57 Å)"], "bonding": "shortest distance across 2.03 Å (Ni–O, the film's atom first); contacts within 1.17 times their covalent radii and 0.7 Å of both atoms' shortest: Ni–O 2.3 per nm² at 2.03 Å, Zr–O 8.0 per nm² at 2.14–2.63 Å, Ni–Zr 13.6 per nm² at 2.74–3.29 Å", "structure": {"cell_A": [[4.195, 0.0, 0.0], [0.0, 20.974, 0.0], [0.0, 0.0, 46.08]], "symbols": "Ba O Zr O O Ba O Zr O O Ba O Zr O O Ba O Zr O O Ba O Zr O O Ba O Zr O O Ba O Zr O O Ba O Zr O O Ba O Zr O O Ba O Zr O O Ba O Zr O O Ba O Zr O O Ba O Zr O O Ba O Zr O O Ba O Zr O O Ba O Zr O O Ba O Zr O O Ba O Zr O O Ba O Zr O O Ba O Zr O O Ba O Zr O O Ba O Zr O O Ba O Zr O O Ba O Zr O O Ba O Zr O O Zr Ni Ni Ni Ni Ni Ni Zr Zr Ni Ni Ni Ni Ni Ni Zr Zr Ni Ni Ni Ni Ni Ni Zr Zr Ni Ni Ni Ni Ni Ni Zr Zr Ni Ni Ni Ni Ni Ni Zr Zr Ni Ni Ni Ni Ni Ni Zr Zr Ni Ni Ni Ni Ni Ni Zr Zr Ni Ni Ni Ni Ni Ni Zr Zr Ni Ni Ni Ni Ni Ni Zr Zr Ni Ni Ni Ni Ni Ni Zr Zr Ni Ni Ni Ni Ni Ni Zr Zr Ni Ni Ni Ni Ni Ni Zr", "substrate_atoms": 125, "positions_from_the_learned_potential_A": [[0.01, 0.0, 6.71], [2.09, 2.09, 6.56], [2.1, 2.1, 8.61], [4.19, 2.09, 8.63], [2.1, 20.97, 8.63], [0.0, 20.97, 10.78], [2.1, 2.1, 10.76], [2.1, 2.1, 12.85], [0.0, 2.1, 12.85], [2.1, 0.0, 12.85], [0.0, 0.0, 14.94], [2.1, 2.1, 14.94], [2.1, 2.1, 17.04], [0.0, 2.1, 17.04], [2.1, 0.0, 17.04], [0.0, 0.0, 19.14], [2.1, 2.1, 19.14], [2.1, 2.1, 21.27], [0.0, 2.11, 21.31], [2.1, 0.02, 21.24], [4.19, 20.93, 23.32], [2.1, 2.08, 23.46], [2.1, 1.92, 25.61], [0.01, 2.35, 25.6], [2.14, 20.85, 25.42], [0.01, 4.2, 6.71], [2.09, 6.29, 6.56], [2.1, 6.29, 8.61], [4.19, 6.29, 8.63], [2.1, 4.19, 8.63], [0.0, 4.19, 10.78], [2.1, 6.29, 10.76], [2.1, 6.29, 12.85], [0.0, 6.29, 12.85], [2.1, 4.19, 12.85], [0.0, 4.19, 14.94], [2.1, 6.29, 14.94], [2.1, 6.29, 17.04], [0.0, 6.29, 17.04], [2.1, 4.19, 17.04], [0.0, 4.19, 19.14], [2.1, 6.29, 19.14], [2.1, 6.29, 21.27], [0.0, 6.28, 21.31], [2.1, 4.2, 21.32], [4.19, 4.2, 23.35], [2.1, 6.32, 23.47], [2.1, 6.47, 25.61], [0.01, 6.05, 25.59], [2.13, 4.2, 25.66], [0.01, 8.39, 6.71], [2.09, 10.48, 6.56], [2.1, 10.49, 8.61], [4.19, 10.48, 8.63], [2.1, 8.39, 8.63], [0.0, 8.39, 10.78], [2.1, 10.49, 10.76], [2.1, 10.49, 12.85], [0.0, 10.49, 12.85], [2.1, 8.39, 12.85], [0.0, 8.39, 14.94], [2.1, 10.49, 14.94], [2.1, 10.49, 17.04], [0.0, 10.49, 17.04], [2.1, 8.39, 17.04], [0.0, 8.39, 19.14], [2.1, 10.49, 19.14], [2.09, 10.47, 21.21], [0.0, 10.47, 21.24], [2.1, 8.37, 21.24], [4.19, 8.44, 23.32], [2.1, 10.43, 23.31], [2.1, 10.76, 25.38], [0.0, 10.42, 25.39], [2.11, 8.52, 25.42], [0.01, 12.59, 6.71], [2.09, 14.68, 6.56], [2.1, 14.68, 8.61], [4.19, 14.67, 8.63], [2.1, 12.58, 8.63], [0.0, 12.58, 10.78], [2.1, 14.68, 10.76], [2.1, 14.68, 12.85], [0.0, 14.68, 12.85], [2.1, 12.58, 12.85], [0.0, 12.58, 14.94], [2.1, 14.68, 14.94], [2.1, 14.68, 17.04], [0.0, 14.68, 17.04], [2.1, 12.58, 17.04], [0.0, 12.58, 19.14], [2.1, 14.68, 19.14], [2.1, 14.68, 21.16], [0.0, 14.68, 21.2], [2.1, 12.58, 21.19], [4.19, 12.6, 23.15], [2.1, 14.68, 23.22], [2.1, 14.68, 25.25], [4.19, 14.68, 25.43], [2.09, 12.67, 24.87], [0.01, 16.78, 6.71], [2.09, 18.87, 6.56], [2.1, 18.88, 8.61], [4.19, 18.87, 8.63], [2.1, 16.78, 8.63], [0.0, 16.78, 10.78], [2.1, 18.87, 10.76], [2.1, 18.88, 12.85], [0.0, 18.88, 12.85], [2.1, 16.78, 12.85], [0.0, 16.78, 14.94], [2.1, 18.88, 14.94], [2.1, 18.88, 17.04], [0.0, 18.88, 17.04], [2.1, 16.78, 17.04], [0.0, 16.78, 19.14], [2.1, 18.88, 19.14], [2.1, 18.9, 21.21], [0.0, 18.88, 21.24], [2.1, 16.79, 21.19], [4.19, 16.77, 23.15], [2.1, 18.94, 23.31], [2.09, 18.61, 25.38], [0.0, 18.95, 25.38], [2.1, 16.7, 24.87], [2.09, 14.68, 39.52], [2.09, 17.3, 39.35], [4.18, 13.26, 38.78], [4.18, 16.1, 38.78], [2.09, 16.06, 37.32], [2.09, 13.3, 37.31], [4.18, 17.3, 36.6], [4.18, 14.68, 36.56], [2.09, 12.06, 34.98], [2.09, 14.68, 34.89], [4.18, 15.89, 34.18], [4.18, 13.46, 34.18], [2.09, 13.46, 32.76], [2.09, 15.89, 32.76], [4.18, 14.68, 32.04], [4.18, 17.32, 31.95], [2.09, 14.68, 30.38], [2.08, 17.35, 30.31], [4.19, 13.2, 29.64], [4.18, 16.16, 29.65], [2.09, 16.14, 28.14], [2.09, 13.21, 28.13], [4.19, 11.97, 27.59], [4.19, 14.68, 27.57], [2.09, 9.43, 39.52], [2.09, 12.06, 39.35], [4.18, 8.01, 38.78], [4.18, 10.86, 38.78], [2.09, 10.81, 37.32], [2.09, 8.06, 37.31], [4.18, 12.06, 36.6], [4.18, 9.43, 36.56], [2.09, 6.81, 34.98], [2.09, 9.43, 34.89], [4.18, 10.65, 34.18], [4.18, 8.22, 34.18], [2.09, 8.22, 32.76], [2.09, 10.65, 32.76], [4.18, 9.42, 32.05], [4.18, 12.04, 31.95], [2.09, 9.39, 30.39], [2.09, 12.01, 30.3], [4.19, 7.97, 29.59], [4.19, 10.73, 29.6], [2.09, 10.76, 28.13], [2.09, 7.94, 28.2], [4.19, 6.73, 27.51], [4.19, 9.29, 27.28], [2.09, 4.19, 39.52], [2.09, 6.81, 39.35], [4.18, 2.77, 38.78], [4.18, 5.61, 38.78], [2.09, 5.57, 37.32], [2.09, 2.81, 37.31], [4.18, 6.81, 36.6], [4.18, 4.19, 36.56], [2.09, 1.57, 34.98], [2.09, 4.19, 34.89], [4.18, 5.41, 34.18], [4.18, 2.97, 34.18], [2.09, 2.97, 32.76], [2.09, 5.41, 32.76], [4.18, 4.19, 32.06], [4.18, 6.8, 31.94], [2.09, 4.19, 30.43], [2.09, 6.77, 30.33], [4.18, 2.87, 29.58], [4.18, 5.52, 29.58], [2.09, 5.55, 28.23], [2.09, 2.84, 28.23], [4.19, 1.66, 27.51], [4.17, 4.19, 26.99], [2.09, 19.92, 39.52], [2.09, 1.57, 39.35], [4.18, 18.5, 38.78], [4.18, 0.37, 38.78], [2.09, 0.33, 37.32], [2.09, 18.54, 37.31], [4.18, 1.57, 36.6], [4.18, 19.92, 36.56], [2.09, 17.3, 34.98], [2.09, 19.92, 34.89], [4.18, 0.16, 34.18], [4.18, 18.7, 34.18], [2.09, 18.7, 32.76], [2.09, 0.16, 32.76], [4.18, 19.94, 32.05], [4.18, 1.58, 31.94], [2.08, 19.97, 30.39], [2.08, 1.61, 30.32], [4.18, 18.63, 29.6], [4.18, 0.42, 29.58], [2.08, 0.44, 28.2], [2.08, 18.6, 28.13], [4.18, 17.38, 27.6], [4.17, 20.06, 27.28]], "relaxed_positions_A": [[0.01, 0.0, 6.71], [2.09, 2.09, 6.56], [2.1, 2.1, 8.61], [4.19, 2.09, 8.63], [2.1, 20.97, 8.63], [0.0, 20.97, 10.78], [2.1, 2.1, 10.76], [2.1, 2.1, 12.85], [0.0, 2.1, 12.85], [2.1, 0.0, 12.85], [0.0, 0.0, 14.94], [2.1, 2.1, 14.94], [2.1, 2.1, 17.04], [0.0, 2.1, 17.04], [2.1, 0.0, 17.04], [0.0, 0.0, 19.14], [2.1, 2.1, 19.14], [2.1, 2.1, 21.29], [0.0, 2.11, 21.29], [2.1, 0.01, 21.21], [4.19, 20.93, 23.36], [2.1, 2.07, 23.44], [2.1, 1.94, 25.61], [0.01, 2.31, 25.59], [2.13, 20.87, 25.39], [0.01, 4.2, 6.71], [2.09, 6.29, 6.56], [2.1, 6.29, 8.61], [4.19, 6.29, 8.63], [2.1, 4.19, 8.63], [0.0, 4.19, 10.78], [2.1, 6.29, 10.76], [2.1, 6.29, 12.85], [0.0, 6.29, 12.85], [2.1, 4.19, 12.85], [0.0, 4.19, 14.94], [2.1, 6.29, 14.94], [2.1, 6.29, 17.04], [0.0, 6.29, 17.04], [2.1, 4.19, 17.04], [0.0, 4.19, 19.14], [2.1, 6.29, 19.14], [2.1, 6.29, 21.29], [0.0, 6.28, 21.29], [2.1, 4.19, 21.29], [4.19, 4.19, 23.39], [2.1, 6.32, 23.44], [2.1, 6.45, 25.61], [0.01, 6.08, 25.59], [2.13, 4.19, 25.56], [0.01, 8.39, 6.71], [2.09, 10.48, 6.56], [2.1, 10.49, 8.61], [4.19, 10.48, 8.63], [2.1, 8.39, 8.63], [0.0, 8.39, 10.78], [2.1, 10.49, 10.76], [2.1, 10.49, 12.85], [0.0, 10.49, 12.85], [2.1, 8.39, 12.85], [0.0, 8.39, 14.94], [2.1, 10.49, 14.94], [2.1, 10.49, 17.04], [0.0, 10.49, 17.04], [2.1, 8.39, 17.04], [0.0, 8.39, 19.14], [2.1, 10.49, 19.14], [2.1, 10.46, 21.23], [0.0, 10.48, 21.23], [2.1, 8.37, 21.22], [4.19, 8.43, 23.36], [2.1, 10.43, 23.31], [2.09, 10.75, 25.41], [-0.0, 10.41, 25.4], [2.11, 8.49, 25.39], [0.01, 12.59, 6.71], [2.09, 14.68, 6.56], [2.1, 14.68, 8.61], [4.19, 14.67, 8.63], [2.1, 12.58, 8.63], [0.0, 12.58, 10.78], [2.1, 14.68, 10.76], [2.1, 14.68, 12.85], [0.0, 14.68, 12.85], [2.1, 12.58, 12.85], [0.0, 12.58, 14.94], [2.1, 14.68, 14.94], [2.1, 14.68, 17.04], [0.0, 14.68, 17.04], [2.1, 12.58, 17.04], [0.0, 12.58, 19.14], [2.1, 14.68, 19.14], [2.1, 14.68, 21.17], [-0.0, 14.68, 21.19], [2.1, 12.58, 21.18], [4.19, 12.58, 23.17], [2.1, 14.68, 23.23], [2.09, 14.68, 25.26], [4.19, 14.68, 25.46], [2.1, 12.65, 24.88], [0.01, 16.78, 6.71], [2.09, 18.87, 6.56], [2.1, 18.88, 8.61], [4.19, 18.87, 8.63], [2.1, 16.78, 8.63], [0.0, 16.78, 10.78], [2.1, 18.87, 10.76], [2.1, 18.88, 12.85], [0.0, 18.88, 12.85], [2.1, 16.78, 12.85], [0.0, 16.78, 14.94], [2.1, 18.88, 14.94], [2.1, 18.88, 17.04], [0.0, 18.88, 17.04], [2.1, 16.78, 17.04], [0.0, 16.78, 19.14], [2.1, 18.88, 19.14], [2.1, 18.9, 21.23], [0.0, 18.88, 21.23], [2.1, 16.79, 21.18], [4.19, 16.78, 23.17], [2.1, 18.94, 23.31], [2.09, 18.62, 25.4], [0.0, 18.96, 25.39], [2.1, 16.71, 24.88], [2.09, 14.68, 39.53], [2.09, 17.3, 39.37], [4.19, 13.26, 38.79], [4.19, 16.1, 38.79], [2.09, 16.06, 37.33], [2.09, 13.3, 37.33], [4.19, 17.3, 36.62], [4.19, 14.68, 36.57], [2.09, 12.06, 34.99], [2.09, 14.68, 34.9], [4.18, 15.89, 34.19], [4.18, 13.46, 34.19], [2.09, 13.46, 32.78], [2.09, 15.89, 32.78], [4.18, 14.68, 32.06], [4.18, 17.32, 31.97], [2.09, 14.68, 30.4], [2.09, 17.35, 30.33], [4.19, 13.21, 29.66], [4.19, 16.15, 29.67], [2.09, 16.15, 28.16], [2.09, 13.2, 28.16], [4.19, 11.98, 27.6], [4.19, 14.68, 27.6], [2.09, 9.44, 39.53], [2.09, 12.06, 39.37], [4.19, 8.01, 38.79], [4.19, 10.86, 38.79], [2.09, 10.81, 37.33], [2.09, 8.06, 37.33], [4.19, 12.06, 36.62], [4.19, 9.44, 36.57], [2.09, 6.81, 34.99], [2.09, 9.44, 34.9], [4.18, 10.65, 34.19], [4.18, 8.22, 34.19], [2.09, 8.22, 32.78], [2.09, 10.65, 32.78], [4.18, 9.42, 32.06], [4.18, 12.04, 31.97], [2.09, 9.39, 30.41], [2.09, 12.01, 30.33], [4.19, 7.97, 29.59], [4.19, 10.74, 29.61], [2.09, 10.76, 28.14], [2.09, 7.94, 28.22], [4.19, 6.74, 27.51], [4.19, 9.31, 27.31], [2.09, 4.19, 39.53], [2.09, 6.81, 39.37], [4.19, 2.77, 38.79], [4.19, 5.61, 38.79], [2.09, 5.57, 37.33], [2.09, 2.81, 37.33], [4.19, 6.81, 36.62], [4.19, 4.19, 36.57], [2.09, 1.57, 34.99], [2.09, 4.19, 34.9], [4.18, 5.41, 34.19], [4.18, 2.97, 34.19], [2.09, 2.97, 32.78], [2.09, 5.41, 32.78], [4.18, 4.19, 32.08], [4.18, 6.8, 31.96], [2.09, 4.19, 30.45], [2.09, 6.78, 30.36], [4.18, 2.86, 29.57], [4.18, 5.52, 29.57], [2.09, 5.54, 28.23], [2.09, 2.84, 28.23], [4.19, 1.65, 27.51], [4.16, 4.19, 27.05], [2.09, 19.92, 39.53], [2.09, 1.57, 39.37], [4.19, 18.5, 38.79], [4.19, 0.37, 38.79], [2.09, 0.33, 37.33], [2.09, 18.54, 37.33], [4.19, 1.57, 36.62], [4.19, 19.92, 36.57], [2.09, 17.3, 34.99], [2.09, 19.92, 34.9], [4.18, 0.16, 34.19], [4.18, 18.7, 34.19], [2.09, 18.7, 32.78], [2.09, 0.16, 32.78], [4.18, 19.93, 32.06], [4.18, 1.58, 31.96], [2.09, 19.97, 30.41], [2.09, 1.6, 30.35], [4.18, 18.62, 29.61], [4.18, 0.41, 29.59], [2.08, 0.44, 28.22], [2.09, 18.59, 28.14], [4.18, 17.38, 27.6], [4.17, 20.05, 27.31]], "largest_force_eV_per_A": 0.077}, "run_times": ["structure search with the learned potential PET-MAD and D3 (221 atoms): 703 s on 16 vCPUs (AMD EPYC).", "r²SCAN+rVV10 potentials and edges of a bulk crystal in our DFT code (5 atoms): 5 s on 16 vCPUs (AMD EPYC).", "HSE06 band edges of a bulk crystal in our DFT code (5 atoms): 5 s on 16 vCPUs (AMD EPYC).", "r²SCAN+rVV10 relaxation of a slab in our DFT code (221 atoms): 6,394 s on 16 vCPUs (AMD EPYC).", "r²SCAN+rVV10 relaxation of a slab in our DFT code, 7 runs (96 to 221 atoms): 85 to 1,956 s each on 16 vCPUs (AMD EPYC).", "r²SCAN+rVV10 single point of a slab in our DFT code, 3 runs (221 atoms): 358 to 400 s each on 60 vCPUs (AMD EPYC, Intel Xeon).", "r²SCAN+rVV10 single point of a slab in our DFT code, 4 runs (96 to 125 atoms): 84 to 170 s each on 16 vCPUs (AMD EPYC, Intel Xeon)."]}